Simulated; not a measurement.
{"title": "Ordered monolayers of R–PO(OH)₂ (R = butyl) on bare anatase TiO₂(101)", "method": "Plane-wave PAW DFT in VASP 6.6.1, at 0 K with no vibrations. rev-vdW-DF2 relaxed the structures, and r²SCAN+rVV10, optB88-vdW and BEEF-vdW are single points on those. The three vdW-DFs use VASP's recommended PAW datasets at 500 eV, and r²SCAN+rVV10 harder ones at 600 eV. The single points have real-space projectors, a dipole correction and on a metal a finer mesh of k-points than the relaxations. Smearing is Gaussian, of 0.15 eV on a metal and otherwise 0.03, and energies are extrapolated to none. At each density, rigid molecules with extended chains were packed from random starts, the learned potential PET-MAD-S with D3 relaxed and varied the best of those, and DFT relaxed the lowest few. The free molecule is the lowest of up to four conformers, with its chain extended. A second search on the potential began from the lowest arrangements of the heads and their protons that it had found with ethyl tails.", "known_errors": "This kind of calculation missed our marks against measured monolayers, each of which was compared at its measured density, or else at the one with the lowest energy per molecule. For 33 layers the change of work function was off by 0.5 to 0.6 eV (69 to 87%, by the functional), mostly too negative, which is about as poor as guessing one value. Only 8 of those were measured from a clean face, and there rev-vdW-DF2 was off by 0.4 eV (56%). The tilts of 22 were off by 23° (109%), mostly too large. The thicknesses of 13 were off by 18%, and the densities of 18 by 19%, both mostly too small. The energies are unchecked. A second, harder search of 55 random layers found a packing over 0.1 eV lower for 3 of them, by up to 0.3 eV (16%). It moved their changes of work function, which depend strongly on the packing, by about 0.14 eV (12%) on average, and by up to 1.6 eV. Finer k-points moved 16 layers' energies by at most 0.02 eV (0.3% on average). The layer is a perfect crystal with at most three molecules in its cell, on a flat face. So small a cell can space the heads unevenly, which overstates a layer's crowding. A real layer has disordered chains, domains and pinholes, and may rebuild the face, as thiolates do on Cu, Ag and Au by binding adatoms. The search started from the stated form of the head, with acidic protons free to move, so another form may be lower. No barrier to forming the layer, or to its falling apart, was calculated. The energies leave out the entropy that a gas loses on binding, and any solvent, so they don't by themselves say which density forms. ", "face": {"name": "bare anatase TiO₂(101)", "made": "The slab was cut from the bulk crystal, with 4 corrugated layers, of which the lowest is held. Its back is bare and relaxed. It keeps the lattice constants of r²SCAN+rVV10, and was relaxed again in each layer's own cell."}, "molecule": {"formula": "C₄H₁₁O₃P", "smiles": "OP(=O)(O)CCCC", "R": "butyl"}, "equation": "R–PO(OH)₂ → RPO₃H* + H*", "notation": "* marks what is on the face, and a negative energy is downhill from the clean face and the gas. The H* is on one of the face's anions. A tilt is from the face's normal, and the thickness runs from the clean face's highest atom to each molecule's highest, both other than H, and is averaged over the cell's molecules. The change of work function is that of the vacuum level over the face, against that under the slab. It leaves out band bending.", "layers": [{"molecules_per_nm²": 5.17, "area_per_molecule_Å²": 19.3, "molecules_in_the_cell": 2, "k_points": "3×3", "energy_of_the_equation_per_molecule_eV": {"rev-vdW-DF2": -2.13, "r²SCAN+rVV10": -2.34, "optB88-vdW": -2.42, "BEEF-vdW": -1.48}, "energy_per_area_in_rev-vdW-DF2_eV_per_nm²": -11.0, "change_of_work_function_eV": {"rev-vdW-DF2": -1.51, "r²SCAN+rVV10": -1.49, "optB88-vdW": -1.51, "BEEF-vdW": -1.46}, "tilt_of_each_tail_degrees": [9, 21], "thickness_Å": 7.6, "gauche_bonds_within_the_cell's_tails": 0, "each_molecule's_bonds_to_the_face_Å": ["O–Ti 2.01", "O–Ti 2.11"], "packings_relaxed_with_the_potential": 479, "DFT's_other_packings_above_it_eV_per_molecule": [0.0, 0.0], "notes_on_the_results": {"doubts": ["Protons moved as it relaxed. In each cell the molecules have given 1 to the face, where by the equation they give 2. The values are of the relaxed structure."]}}, {"molecules_per_nm²": 3.45, "area_per_molecule_Å²": 29.0, "molecules_in_the_cell": 2, "k_points": "2×3", "energy_of_the_equation_per_molecule_eV": {"rev-vdW-DF2": -2.42, "r²SCAN+rVV10": -2.65, "optB88-vdW": -2.7, "BEEF-vdW": -1.89}, "energy_per_area_in_rev-vdW-DF2_eV_per_nm²": -8.3, "change_of_work_function_eV": {"rev-vdW-DF2": -1.43, "r²SCAN+rVV10": -1.39, "optB88-vdW": -1.42, "BEEF-vdW": -1.35}, "tilt_of_each_tail_degrees": [59, 52], "thickness_Å": 5.8, "gauche_bonds_within_the_cell's_tails": 0, "each_molecule's_bonds_to_the_face_Å": ["O–Ti 1.95", "O–Ti 2.03, O–Ti 2.04"], "packings_relaxed_with_the_potential": 480, "DFT's_other_packings_above_it_eV_per_molecule": [0.09, 0.13]}, {"molecules_per_nm²": 2.58, "area_per_molecule_Å²": 38.7, "molecules_in_the_cell": 1, "k_points": "3×3", "energy_of_the_equation_per_molecule_eV": {"rev-vdW-DF2": -2.51, "r²SCAN+rVV10": -2.82, "optB88-vdW": -2.81, "BEEF-vdW": -1.82}, "energy_per_area_in_rev-vdW-DF2_eV_per_nm²": -6.5, "change_of_work_function_eV": {"rev-vdW-DF2": -1.33, "r²SCAN+rVV10": -1.31, "optB88-vdW": -1.33, "BEEF-vdW": -1.27}, "tilt_of_each_tail_degrees": [93], "thickness_Å": 3.7, "gauche_bonds_within_the_cell's_tails": 0, "each_molecule's_bonds_to_the_face_Å": ["O–Ti 2.00, O–Ti 2.07"], "packings_relaxed_with_the_potential": 236, "DFT's_other_packings_above_it_eV_per_molecule": [0.04, 0.1]}], "between_the_densities": {"molecules_per_nm²_with_the_lowest_energy_per_molecule": {"rev-vdW-DF2": 2.58, "r²SCAN+rVV10": 2.58, "optB88-vdW": 2.58, "BEEF-vdW": 3.45}, "one_density_is_within_0.05_eV_of_the_lowest_in_every_method": false, "energy_of_each_added_molecule_eV": {"from 2.58 to 3.45 per nm²": {"rev-vdW-DF2": -2.2, "r²SCAN+rVV10": -2.1, "optB88-vdW": -2.4, "BEEF-vdW": -2.1}, "from 3.45 to 5.17 per nm²": {"rev-vdW-DF2": -1.6, "r²SCAN+rVV10": -1.7, "optB88-vdW": -1.9, "BEEF-vdW": -0.7}}, "note": "An added molecule's energy is a small difference between two layers, which magnifies their errors several times."}, "structure_of_one_layer": {"molecules_per_nm²": 5.17, "cell_Å": [[1.888, 5.124, 0.0], [-7.55, 0.0, 0.0], [0.0, 0.0, 42.0]], "atoms_Å": ["O -3.78 1.53 1.00 held", "Ti -3.78 3.12 1.88 held", "O -5.66 3.63 1.66 held", "O -3.78 5.08 2.40 held", "Ti -3.78 0.34 2.41 held", "O -3.78 2.17 3.38 held", "O -5.66 5.03 4.48", "Ti -0.00 1.66 5.32", "O -5.67 2.07 5.40", "O -0.00 3.57 5.98", "Ti -5.66 3.93 6.07", "O -0.01 0.63 6.89", "O -5.68 3.55 8.04", "Ti -0.01 0.24 8.81", "O -5.67 0.64 8.92", "O -0.01 2.11 9.56", "Ti -5.66 2.48 9.65", "O -5.63 4.32 10.41", "O -5.65 2.14 11.62", "Ti -5.67 4.04 12.32", "O -0.01 4.37 12.42", "O -0.00 0.74 13.04", "Ti -5.66 1.12 13.21", "O -5.67 2.94 13.96", "O -0.00 1.53 1.00 held", "Ti -0.00 3.12 1.88 held", "O -1.89 3.63 1.66 held", "O -0.00 5.08 2.40 held", "Ti -0.00 0.34 2.41 held", "O -0.00 2.17 3.38 held", "O -1.89 5.03 4.48", "Ti -3.78 1.65 5.33", "O -1.89 2.07 5.40", "O -3.78 3.57 5.99", "Ti -1.89 3.93 6.08", "O -3.78 0.63 6.89", "O -1.88 3.55 8.04", "Ti -3.78 0.22 8.83", "O -1.89 0.62 8.94", "O -3.78 2.11 9.53", "Ti -1.90 2.49 9.67", "O -1.92 4.32 10.42", "O -1.93 2.12 11.60", "Ti -1.87 3.96 12.39", "O -3.77 4.38 12.51", "O -3.78 0.69 13.24", "Ti -1.90 1.15 13.26", "O -1.85 2.89 13.95", "O -1.71 0.38 15.10", "P -1.60 0.88 16.54", "O -0.34 1.85 16.63", "O -2.80 1.68 17.10", "C -1.40 -0.45 17.72", "C -1.44 -0.00 19.19", "C -1.37 -1.20 20.14", "C -1.41 -0.78 21.61", "H -3.43 2.33 16.57", "H -0.47 -0.99 17.48", "H -2.22 -1.16 17.51", "H -2.37 0.56 19.37", "H -0.61 0.70 19.41", "H -0.45 -1.78 19.94", "H -2.21 -1.88 19.92", "H -1.37 -1.65 22.28", "H -0.56 -0.13 21.86", "H -2.33 -0.22 21.84", "O -5.89 0.66 15.26", "P -5.43 -0.43 16.25", "O -6.27 -1.72 16.14", "O -3.92 -0.80 16.04", "C -5.47 0.20 17.94", "C -5.23 -0.89 18.99", "C -5.24 -0.34 20.42", "C -5.13 -1.46 21.46", "H -1.48 -3.56 16.03", "H -6.44 0.70 18.10", "H -4.69 0.98 18.00", "H -4.28 -1.40 18.79", "H -6.01 -1.67 18.89", "H -6.16 0.24 20.59", "H -4.40 0.37 20.54", "H -5.10 -1.06 22.49", "H -5.99 -2.14 21.39", "H -4.22 -2.06 21.31", "H -1.85 3.74 15.21", "H -5.21 3.16 14.85"]}, "run_times": ["rev-vdW-DF2 relaxation of a molecule in VASP, with the learned potential PET-MAD-S choosing the steps, 4 runs (19 atoms): 325 to 1,616 s each on 32 vCPUs (AMD EPYC).", "single points of a molecule in VASP, in rev-vdW-DF2, optB88-vdW, BEEF-vdW (19 atoms): 177 s on 32 vCPUs (Intel Xeon).", "single points of a molecule in VASP, in r²SCAN+rVV10 (19 atoms): 283 s on 32 vCPUs (AMD EPYC).", "search over packings with the learned potential PET-MAD-S and D3, 20 runs (74 to 110 atoms): 623 to 2,458 s each on 32 vCPUs (AMD EPYC, Intel Xeon).", "rev-vdW-DF2 relaxation in VASP, with the learned potential PET-MAD-S choosing the steps, 12 runs (67 to 110 atoms): 449 to 1,984 s each on 32 vCPUs (AMD EPYC, Intel Xeon).", "rev-vdW-DF2 relaxation in VASP, with the learned potential PET-MAD-S choosing the steps, 3 runs (48 atoms): 874 to 1,274 s each on 16 vCPUs (AMD EPYC).", "single points in VASP, in rev-vdW-DF2, optB88-vdW, BEEF-vdW, 4 runs (67 to 110 atoms): 399 to 1,758 s each on 32 vCPUs (AMD EPYC, Intel Xeon).", "single points in VASP, in r²SCAN+rVV10, 5 runs (48 to 110 atoms): 958 to 2,094 s each on 32 vCPUs (AMD EPYC, Intel Xeon).", "single points in VASP, in rev-vdW-DF2, with spin, 3 runs (67 to 110 atoms): 552 to 1,034 s each on 32 vCPUs (AMD EPYC).", "single points in VASP, in rev-vdW-DF2, optB88-vdW, BEEF-vdW (48 atoms): 665 s on 16 vCPUs (Intel Xeon).", "search over packings with the learned potential PET-MAD-S and D3, 10 runs (61 to 67 atoms): 234 to 540 s each on 16 vCPUs (AMD EPYC, Intel Xeon)."]}